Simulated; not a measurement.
{"reaction": "Ni(dmap)2 + N2H4 → Ni(NH2NH)(dmap) + Hdmap", "what": "Protolysis in the gas: the NH2NH of N2H4 takes the place of dmap on Ni, and that leaves with its H.", "abbreviations": {"Hdmap": "1-dimethylamino-2-propanol, C5H13NO", "dmap": "1-dimethylamino-2-propoxide, C5H12NO"}, "about": "One reaction of two uncharged molecules in the gas. The first is a precursor for atomic layer or chemical vapour deposition, a fragment of one or the product of its earlier exchanges, and the other a co-reactant, etchant, by-product or radical that it may meet. Such reactions run where doses overlap, and are only analogues of those on a surface. The reaction was listed by rule, so the same pair may react faster in another way, and its molecules may never have been made. Each is taken as a monomer, though some, such as BH3 and many of Al's, dimerise. Formulas show which atoms are joined, and no multiple bonds.", "method": {"program": "PySCF 2.15.1, in Gaussian basis sets with density fitting. Elements beyond Kr have scalar-relativistic core potentials, and lighter ones no relativity.", "search": "The learned potential OrbMol-v2 searched each molecule's shapes, conformers and spins. It sought the path from random guesses with the bonds half made, and by drawing the free molecules together, and followed each saddle down on both sides. Isomers of one complex are taken to interconvert freely.", "structures": "The lowest few forms of each molecule and the lowest path's saddles were relaxed in ωB97X-D3(BJ), in def2-TZVP with def2-SVP on C and H. So were that path's intermediates, and the reactants' complex and the deepest one where the potential binds them by over 34 kJ/mol, in one whole spin. That functional also gave the harmonic vibrations (by finite differences), the dipoles, the Mayer bond orders and the Hirshfeld charges, whose free atoms are spherical, spin-restricted Hartree–Fock ones. A structure that is marked as repeated is ωB97X-V's instead, as are its vibrations.", "energies": "Single points on those structures in def2-TZVPD, with no counterpoise correction. ωB97M-V is the main method, and each molecule has the spin that is lowest in it. Open shells are unrestricted, and so is a singlet saddle, pair's complex or molecule with a partly filled d shell, where ωB97X-D3(BJ) finds that lower. Those states were tested for stability only in that functional, from which the others start. The d⁰ molecules of Cr, Ru and Os were tested too, unless a doubt says otherwise, but are taken as open shells only where all four functionals prefer that by 8 kJ/mol or more, since exact exchange favours it. Other singlet molecules are restricted and untested. r²SCAN has no exact exchange, and usually puts barriers too low. Spin–orbit coupling is left out, but for the levels of free O, OH and halogen atoms, which are from separate first-order PBE0 runs in our DFT code.", "thermal_terms": "Ideal gases at 1 bar, of rigid rotors with unscaled harmonic vibrations, each in one conformer. The entropy of modes under about 100 cm⁻¹ is damped by Grimme's formula. All the methods share these terms.", "rates": "Transition-state theory from the free reactants over each saddle, with Eckart's tunnelling. That is in series with their meeting, as hard spheres 5 Å across, and with the products' parting, by detailed balance with such a meeting (or for a single product, with its falling apart at kT/h). They're forward rates, in the limit of high pressure, with any complex in a steady state. An error of 10 kJ/mol changes one eightfold at 300 °C. The shared entropies' error can be tenfold too, and isn't in the spread."}, "known_errors": ["Against measurements on small molecules, ωB97M-V missed three of our five marks. Its reaction enthalpies are off by 7 kJ/mol on average (8%) in 27 cases with no transition metal, which passed, and by 20 (24%) in 14 with one, which missed. Its 16 rates of abstraction are off threefold on average, which passed. Its 12 other rates are off twentyfold, and their changes between like cases by 106%, which missed. The worst are its only two of transition metals: Ti(NMe2)4 with NH3 is ten million times too slow, for no known reason, and Fe(CO)4 with H2, which changes spin, 20,000 times too fast. Its 20 activation energies are off by 7 kJ/mol (42%), which missed. In that order CCSD(T), which lacks that Ti case, is off by 6%, 16%, elevenfold, eightfold and 21%. Four more cases have no calculated rate. Nearly all the rates are of silanes and germanes, and none is of Mo, W, Ru, Rh or Ir, nor of an exchange between centres, a silylation, an addition to an oxo or a transfer of O.", "In 47 random cases with a rate, most of them small, a separate search from other random starts gave one over ten times higher in 1 (2%), by 300,000 times, and over ten times lower in 2.", "DFT refines only the potential's lowest saddle for a stage, unless that fails. "], "molecules": {"Ni(dmap)2": {"spin": "singlet", "other_spins_over_it_kJ_mol": {"triplet": {"ωB97M-V": 12.9, "PW6B95-D3(BJ)": 12.9, "PBE0-D3(BJ)": 5.3, "r²SCAN-D4": 21.1}}, "reacting_bonds": ["Ni–O 1.84 Å, order 0.71; summed over that group's 2 donor atoms, 1.19"], "charges_e": ["Ni +0.17"], "dipole_D": 0.41, "symmetry_number": 2}, "N2H4": {"spin": "singlet", "reacting_bonds": ["H–N 1.02 Å, order 0.99"], "dipole_D": 2.04, "symmetry_number": 2}, "Ni(NH2NH)(dmap)": {"repeated": "So it was repeated in ωB97X-V, which gave any structure and vibrations here. ", "spin": "singlet", "other_spins_over_it_kJ_mol": {"triplet": {"ωB97M-V": 21.4, "PW6B95-D3(BJ)": 21.7, "PBE0-D3(BJ)": 13.1, "r²SCAN-D4": 34.8}}, "reacting_bonds": ["Ni–N 1.85 Å, order 0.81; summed over that group's 2 donor atoms, 1.41"], "charges_e": ["Ni +0.12"], "dipole_D": 3.07, "symmetry_number": 1}, "Hdmap": {"spin": "singlet", "reacting_bonds": ["H–O 0.97 Å, order 0.96"], "dipole_D": 2.67, "symmetry_number": 1}}, "reaction_enthalpy_at_298_K_kJ_mol": {"ωB97M-V": 84.6, "PW6B95-D3(BJ)": 79.7, "PBE0-D3(BJ)": 75.7, "r²SCAN-D4": 71.3, "range": "13.3 kJ/mol, 17% of their mean size", "signs": "agree"}, "of_which_zero_point_kJ_mol": -3.4, "reaction_entropy_at_298_K_J_mol_K": 43.7, "ωB97M-V_reaction_free_energy_at_1_bar_kJ_mol": {"100 °C": 68.2, "200 °C": 63.6, "300 °C": 59.0, "400 °C": 54.3}, "paths": [{"whole_spin": "singlet", "tries": 176, "path": "The lowest found. A lower one may exist.", "stages": [{"saddle_between": "the reactants' complex and the products' complex, by descents on the potential, whose saddle is like this one", "imaginary_mode_cm-1": "729i", "enthalpy_over_the_free_reactants_at_298_K_kJ_mol": {"ωB97M-V": 60.7, "PW6B95-D3(BJ)": 62.2, "PBE0-D3(BJ)": 53.6, "r²SCAN-D4": 54.7, "range": "8.6 kJ/mol, 15% of their mean size", "signs": "agree"}, "of_which_zero_point_kJ_mol": -8.1, "entropy_at_298_K_J_mol_K": -160.5, "parting": ["Ni–O 1.96 Å, order 0.50; summed over that group's 2 donor atoms, 0.53", "H–N 1.40 Å, order 0.34"], "forming": ["Ni–N 1.94 Å, order 0.68", "H–O 1.13 Å, order 0.60"], "charge_on_the_first_reactants_atoms_e": 0.04, "structure_Å": "Ni 0.00 0.00 0.00; C 2.47 -0.04 -3.44; H 3.49 0.34 -3.63; H 1.79 0.40 -4.19; H 2.48 -1.13 -3.58; C 2.00 0.30 -2.03; H 2.70 -0.14 -1.30; O 0.73 -0.29 -1.79; C 1.94 1.82 -1.83; H 1.19 2.22 -2.54; H 2.92 2.27 -2.10; N 1.54 2.21 -0.48; C 2.63 2.04 0.47; H 2.29 2.35 1.47; H 2.91 0.98 0.54; H 3.52 2.66 0.20; C 1.04 3.58 -0.46; H 0.18 3.68 -1.14; H 0.71 3.83 0.56; H 1.81 4.32 -0.76; C 2.41 -0.99 3.08; H 2.92 -0.02 2.94; H 3.09 -1.78 2.71; H 2.23 -1.15 4.15; C 1.11 -1.02 2.27; H 0.63 -2.00 2.49; O 1.35 -0.87 0.91; C 0.16 0.08 2.72; H 0.70 1.04 2.71; H -0.26 -0.07 3.73; N -0.93 0.20 1.72; C -1.89 -0.91 1.86; H -1.38 -1.87 1.69; H -2.35 -0.91 2.86; H -2.68 -0.79 1.10; C -1.64 1.48 1.86; H -2.06 1.58 2.88; H -0.94 2.30 1.67; H -2.46 1.52 1.12; N -1.25 0.86 -1.21; H -0.17 0.37 -1.95; H -1.34 1.85 -0.98; N -2.60 0.33 -1.26; H -2.97 0.52 -2.19; H -2.50 -0.68 -1.24"}], "lowest_complexes_found": [{"what": "the reactants' complex", "enthalpy_over_the_free_reactants_at_298_K_kJ_mol": {"ωB97M-V": -32.8, "PW6B95-D3(BJ)": -29.1, "PBE0-D3(BJ)": -32.8, "r²SCAN-D4": -31.7, "range": "3.7 kJ/mol, 12% of their mean size", "signs": "agree"}, "entropy_at_298_K_J_mol_K": -148.1, "parting": ["Ni–O 1.85 Å, order 0.64; summed over that group's 2 donor atoms, 1.13", "H–N 1.02 Å, order 0.97"], "forming": ["Ni–N 3.50 Å, order 0.00", "H–O 2.00 Å, order 0.08"], "charge_on_the_first_reactants_atoms_e": 0.01}]}], "rates": {"°C": [100, 200, 300, 400], "log10_rate_constant_cm3_per_molecule_and_s": {"ωB97M-V": [-23.4, -21.4, -20.2, -19.2], "PW6B95-D3(BJ)": [-23.6, -21.6, -20.3, -19.3], "PBE0-D3(BJ)": [-22.4, -20.7, -19.5, -18.7], "r²SCAN-D4": [-22.5, -20.8, -19.6, -18.8], "range": [1.2, 0.9, 0.8, 0.6]}, "ωB97M-V_log10_chance_per_collision": [-14.0, -12.1, -10.9, -10.0], "ωB97M-V_limited_at_300_°C_by": "a saddle", "ωB97M-V_tunnelling_factor_at_the_highest_saddle": [1.0, 1.0, 1.0, 1.0]}, "doubts": ["Some of these results are doubtful; see the notes after them."], "notes_on_the_results": {"doubts": ["The singlet saddle mixes spins (⟨S²⟩ is 0.28 in ωB97M-V, for 0), so one determinant describes it poorly, and nothing was projected out.", "On the potential the singlet saddle's descent towards the reactants stops in a strained form, about 22 kJ/mol over them. The way between the two wasn't sought, so the barrier may be higher."]}, "run_times": ["search over shapes, conformers and spins, with the learned potential OrbMol-v2, 2 runs (25 to 39 atoms): 202 to 266 s each on 16 vCPUs (AMD EPYC).", "ωB97X-D3(BJ) relaxations and vibrations, and single points in four functionals, in PySCF (39 atoms): 8,293 s on 32 vCPUs (AMD EPYC).", "search over shapes, conformers and spins, with the learned potential OrbMol-v2, 2 runs (6 to 20 atoms): 16 to 74 s each on 4 vCPUs (AMD EPYC).", "ωB97X-D3(BJ) relaxations and vibrations, and single points in four functionals, in PySCF (6 atoms): 35 s on 4 vCPUs (AMD EPYC).", "ωB97X-D3(BJ) relaxations and vibrations, and single points in four functionals, in PySCF (25 atoms): 3,879 s on 16 vCPUs (Intel Xeon).", "ωB97X-D3(BJ) relaxations and vibrations, and single points in four functionals, in PySCF (20 atoms): 757 s on 8 vCPUs (AMD EPYC).", "search for a reaction's path, with the learned potential OrbMol-v2 (45 atoms): 3,467 s on 16 vCPUs (AMD EPYC).", "ωB97X-D3(BJ) saddle search and vibrations, and single points in four functionals, in PySCF (45 atoms): 17,036 s on 32 vCPUs (AMD EPYC).", "ωB97X-D3(BJ) relaxation of a complex, its vibrations, and single points in four functionals, in PySCF (45 atoms): 18,533 s on 32 vCPUs (AMD EPYC).", "search for a reaction's path, with the learned potential OrbMol-v2 (45 atoms): 1,698 s on 32 vCPUs (Intel Xeon).", "ωB97X-V relaxations and vibrations, and single points in four functionals, in PySCF (25 atoms): 2,721 s on 32 vCPUs (AMD EPYC)."]}